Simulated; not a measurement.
{"formula": "KYGe2O6", "space_group": "C2/c", "property": "band gap", "method": {"name": "HSE06, without phonons or spin–orbit coupling, but for the values that name the coupling", "program": "dft", "known_error": "In our tests on crystals other than halides to which it gave 4 to 6 eV, HSE06 missed 14 measured band gaps by 0.4 eV on average, nearly always too narrow, and 28 edges of absorption by as much, either way."}, "notes": ["Coordinates of k are in the reciprocal axes of the conventional cell."], "values": {"band_gap_eV": 5.49, "gap_type": "direct", "valence_top_at": "Γ", "conduction_bottom_at": "Γ", "least_direct_gap_eV": 5.49, "band_gap_with_spin_orbit_eV": 5.49}, "structure": {"cell": {"a": 10.56, "b": 9.883, "c": 5.676, "beta": 103.87}, "sites": [["K", "4e", 0, 0.1803, 0.25], ["Y", "4e", 0, 0.6093, 0.25], ["Ge", "8f", 0.2167, 0.0864, 0.7822], ["O", "8f", 0.1136, 0.4281, 0.1376], ["O", "8f", 0.1483, 0.2435, 0.7145], ["O", "8f", 0.1531, 0.0159, 0.0197]], "relaxed_in": "r²SCAN", "starting_structure": "a guess, made by putting other elements into another crystal's structure, and relaxing or resizing it with learned potentials"}, "ground_state": {"method": "r²SCAN", "program": "dft", "energy_above_hull_meV_per_atom": 0, "band_gap_eV": 4.35, "magnetic_order": "none"}, "notes_on_the_results": {"notes": ["The valence bands are as high at the zone-boundary point k = (1, 0, 0), to within 0.01 eV.", "Spin–orbit coupling doesn't change the gap in r²SCAN on this structure, and so is taken not to change HSE06's."]}, "run_times": {"this_property": ["HSE06 single point with band energies (20 atoms, 24 k-points, bands at 4 k-points): 22 s on 16 vCPUs (AMD EPYC).", "r²SCAN+SOC single point with band energies (20 atoms, 36 k-points, with a search for the band edges over many further k-points): 10 s on 16 vCPUs (AMD EPYC).", "Together these used 8.5 vCPU-minutes.", "Of these, the runs added for a study of the band edges with spin–orbit coupling (methods run: r²SCAN+SOC) used 2.7 vCPU-minutes.", "A calculation may also rest on runs that weren't added for it."]}}